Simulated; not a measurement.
{"formula": "LaGdHf2O7", "space_group": "Imma", "property": "band gap", "method": {"name": "HSE06, without phonons or spin–orbit coupling, but for the values that name the coupling", "program": "dft", "known_error": "In our tests on crystals other than halides to which it gave 4 to 6 eV, HSE06 missed 14 measured band gaps by 0.4 eV on average, nearly always too narrow, and 28 edges of absorption by as much, either way."}, "notes": ["That is with the moments along c, and is only an estimate, since a magnet's band edges may be other states in the two methods.", "The remaining notes are on the crystal's structure and ground state.", "r²SCAN can choose the wrong magnetic order, or give one to a crystal that really has none."], "structure": {"cell": {"a": 7.529, "b": 7.537, "c": 10.665}, "sites": [["La", "4c", 0.25, 0.25, 0.25], ["Gd", "4a", 0, 0, 0], ["Hf", "4b", 0, 0, 0.5], ["Hf", "4d", 0.25, 0.25, 0.75], ["O", "4e", 0, 0.25, 0.1163], ["O", "4e", 0, 0.25, 0.4178], ["O", "4e", 0, 0.25, 0.8326], ["O", "16j", 0.2095, 0.0435, 0.6236]], "relaxed_in": "r²SCAN", "starting_structure": "a guess, made by putting other elements into another crystal's structure, and relaxing or resizing it with learned potentials"}, "values": {"band_gap_eV": 5.48, "gap_type": "direct", "valence_top_at": "Γ", "conduction_bottom_at": "Γ", "least_direct_gap_eV": 5.48, "band_gap_with_spin_orbit_eV": 5.32}, "ground_state": {"method": "r²SCAN", "program": "dft", "energy_above_hull_meV_per_atom": 1, "band_gap_eV": 4.27, "band_gap_with_spin_orbit_eV": 4.11, "magnetic_order": "antiferromagnetic"}, "notes_on_the_results": {"notes": ["The gap with spin–orbit coupling is HSE06's, less the 0.16 eV that the coupling takes from the gap in r²SCAN on this structure."]}, "run_times": {"this_property": ["HSE06 single point with band energies (22 atoms, 16 k-points, bands at 2 k-points, spin-polarised): 27 s on 16 vCPUs (AMD EPYC)."]}}